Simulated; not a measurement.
{"material": "F-43m BP(100) on Ia-3 Sc₂O₃(100)", "family": "junctions of semiconductors and insulators", "design": {"substrate": "Sc2O3", "film": "BP", "fit": 1}, "method": "One abrupt interface between two stoichiometric slabs in vacuum, at 0 K, with the film strained to the substrate. Indices are on the axes of each space group's standard setting. Each crystal was relaxed beforehand in r²SCAN+rVV10 in VASP. The learned potential PET-MAD ranked its faces and endings, and with D3 chose the arrangement, and but for magnetic metals and some other magnets set the film's thinning and inner displacements and each slab's far face, which DFT holds as they are. r²SCAN+rVV10 in our DFT code (PAW, 480 eV, dipole correction) relaxed up to 6 Å on each side of the interface, and the same atoms of each slab alone, for up to three pairs of endings. The values are those of the pair with the highest work of separation less the cost of its two cuts, which is the potential's less what the bare slabs gain in DFT. Band edges are those of the unstrained bulk crystals in HSE06, plus any spin–orbit shift from r²SCAN in VASP, lined up by the atoms' potentials in each slab's middle, and followed to the interface along any field there.", "check_against_measurements": {"summary": "The valence offsets were compared with published measurements on 103 pairs, whatever face was measured, and the conduction offsets on 40, many of them derived from measured gaps. They were 0.91 and 0.93 eV off (root mean square). Half of the valence offsets were within 0.38 eV, but 19 missed by over 1 eV, and the worst by 3.9 eV. Sorted afterwards, those with a face that is said to be made neutral by a partly filled plane, or with a warning of a field, did no better than predicting no change, and those with a gap of over 6 eV were about 1.2 eV off. The work and the dipole are unchecked. About a fifth of the library was added after this comparison: most of its magnets, ordered alloys and semimetals, every crystal of over 24 atoms, and those with Pr, Nd or a noble gas.", "properties": {"valence offset": {"bar": "missed, with a mean error in a change of 0.92 eV, against a bar of 0.35 and 1.76 for predicting no change", "least_change_taken_as_resolved": "0.95 eV"}, "conduction offset": {"bar": "missed, with a mean error in a change of 0.70 eV, against a bar of 0.35 and 1.42 for predicting no change", "least_change_taken_as_resolved": "0.95 eV"}}}, "known_limit": "Our DFT code often warns that a k-mesh, which is shifted off Γ, lacks the crystal's symmetry. For 107 bulk crystals with that warning, the HSE06 gaps were within 0.1 eV of VASP's. Its effect on the slabs is untested.", "warnings": ["Only those faces of Sc₂O₃ that have small cells were tried, so it may have one of lower energy.", "Nothing tests how far the two crystals would react in time, or whether this interface could be grown. Other faces, endings or oxygen contents can give very different values."], "caution": "Some of these results are doubtful; see the notes after them.", "substrate": {"formula": "Sc2O3", "space_group": "Ia-3", "lattice_lengths_A": [9.841, 9.841, 9.841], "face": "(100)", "cells_in_the_ending": 1, "outer_planes_before_relaxing": "O, Sc₂ at 1.2 Å, Sc₂ at 1.5 Å, O₇ at 2.3 Å (the cut goes through a plane of O₈, and leaves it partly filled, with O)", "on_the_relaxed_bare_face": "each element's outermost atom lies at a depth of 0.0 Å for O and 1.2 Å for Sc", "hse06_gap_eV": 5.69, "r2scan_rvv10_gap_without_spin_orbit_coupling_eV": 4.42, "spin_orbit_coupling_included": false, "bare_ionisation_energy_eV": 6.22, "bare_electron_affinity_eV": 0.54}, "film": {"formula": "BP", "space_group": "F-43m", "lattice_lengths_A": [4.527, 4.527, 4.527], "face": "(100)", "cells_in_the_ending": 2, "outer_planes_before_relaxing": "B, P₂ at 1.1 Å, B₂ at 2.3 Å", "on_the_relaxed_bare_face": "each element's outermost atom lies at a depth of 0.0 Å for P and 0.4 Å for B", "note": "The lattice lengths are the unstrained crystal's, and the bare levels the strained film's.", "hse06_gap_eV": 1.95, "r2scan_rvv10_gap_without_spin_orbit_coupling_eV": 1.38, "spin_orbit_coupling_included": false, "bare_ionisation_energy_eV": 5.38, "bare_electron_affinity_eV": 3.43}, "fit": "10 cells of BP(100) on 1 of Sc₂O₃(100), with [012] along [001], in 96.9 Å² and 360 atoms; the film is strained by −2.8% and −2.8% in the plane and +1.5% along its normal", "values": {"valence_offset_eV": 3.3, "conduction_offset_eV": -0.43, "work_of_separation_J_per_m2": 2.2, "shortest_distance_across_A": 1.31, "interface_dipole_eV": 2.46, "alignment": "straddling (type I), with the lower conduction edge in BP and the higher valence edge in BP"}, "standard_errors": {"work_of_separation_J_per_m2": 0.3, "valence_offset_eV": 1.03, "conduction_offset_eV": 1.03, "interface_dipole_eV": 0.59, "shortest_distance_across_A": 0.08}, "definitions": {"valence_offset_eV": "The film's valence edge less the substrate's.", "conduction_offset_eV": "The film's conduction edge less the substrate's.", "work_of_separation_J_per_m2": "The energy to part the interface into two relaxed slabs, with the film still strained.", "shortest_distance_across_A": "The shortest distance between an atom of the substrate and one of the film.", "interface_dipole_eV": "How far joining raises the film's levels against the substrate's, from where a common vacuum level puts them.", "standard_errors": "Rough allowances for tied endings, a field in a slab, charge in r²SCAN's bands or a semimetal's gap on the k-mesh. They aren't statistical, and leave out the method's own error."}, "search": ["the learned potential PET-MAD, with D3's dispersion, relaxed 128 placings of 4 pairs of endings, and has a work of separation of 1.84 J/m² for this one", "Sc₂O₃ ends, before relaxing and in one cell of its face, in O, Sc₂ at 1.2 Å, Sc₂ at 1.5 Å, O₇ at 2.3 Å (the cut goes through a plane of O₈, and leaves it partly filled, with O)", "BP(100) is made neutral by a partly filled outer plane, and ends, before relaxing and in 2 cells of its face, in B, P₂ at 1.1 Å, B₂ at 2.3 Å"], "other_endings": ["in the same DFT with BP ending in P, B₂ at 1.1 Å, P₂ at 2.3 Å, which ranks 0.10 J/m² behind: valence offset +1.25 eV, conduction offset −2.48 eV, dipole +1.28 eV and work of separation 1.61 J/m², with a bare ionisation energy of 6.26 eV for BP and B–O nearest across (its joined cell's furthest atom, of O, moved 2.64 Å; less sure, for next to no gap in the joined cell, states deep in a bare slab's gap, a rearranged joined cell and the start of a reaction or of mixing)", "in the same DFT with Sc₂O₃ ending in O₂, Sc₂ at 1.2 Å, Sc₂ at 1.5 Å, O₆ at 2.3 Å (the cut goes through a plane of O₈, and leaves it partly filled, with O₂), which ranks 0.30 J/m² behind: valence offset +3.69 eV, conduction offset −0.05 eV, dipole +1.16 eV and work of separation 1.79 J/m², with a bare ionisation energy of 7.90 eV for Sc₂O₃ and B–O nearest across (its joined cell's furthest atom, of B, moved 1.92 Å; less sure, for a field in a slab, next to no gap in the joined cell, states deep in a bare slab's gap, a rearranged joined cell and a rearranged bare slab)", "another pair of endings ties with the first, in this ranking or in the potential's alone, so its values could have come first"], "bonding": "shortest distance across 1.31 Å (B–O, the film's atom first); contacts within 1.17 times their covalent radii and 0.7 Å of both atoms' shortest: B–O 3.1 per nm² at 1.31–1.37 Å, B–Sc 2.1 per nm² at 2.36–2.82 Å, P–Sc 6.2 per nm² at 2.56–3.11 Å", "structure": {"cell_A": [[9.841, 0.0, 0.0], [0.0, 9.841, 0.0], [0.0, 0.0, 57.6]], "symbols": "O Sc Sc Sc Sc O O O O O O O O O O O Sc Sc Sc Sc Sc Sc Sc Sc O O O O O O O O O O O O Sc Sc Sc Sc Sc Sc Sc Sc O O O O O O O O O O O O Sc Sc Sc Sc Sc Sc Sc Sc O O O O O O O O O O O O Sc Sc Sc Sc Sc Sc Sc Sc O O O O O O O O O O O O Sc Sc Sc Sc Sc Sc Sc Sc O O O O O O O O O O O O Sc Sc Sc Sc Sc Sc Sc Sc O O O O O O O O O O O O Sc Sc Sc Sc Sc Sc Sc Sc O O O O O O O O O O O Sc Sc Sc Sc O B P P B B P P B B P P B B P P B B P P B B P P B B P P B B P P B B P P B B P P B B P P B B P P B B P P B B P P B B P P B B P P B B P P B B P P B B P P B B P P B B P P B B P P B B P P B B P P B B P P B B P P B B P P B B P P B B P P B B P P B B P P B B P P B B P P B B P P B B P P B B P P B B P P B B P P B B P P B B P P B B P P B B P P B B P P B B P P B B P P B B P P B B P P B B P P B B P P B B P P B", "substrate_atoms": 160, "positions_from_the_learned_potential_A": [[8.39, 6.14, 6.9], [4.57, 7.18, 8.09], [9.37, 7.32, 8.06], [2.41, 0.12, 8.42], [7.64, 4.93, 8.28], [1.34, 8.16, 8.61], [8.88, 3.5, 8.97], [6.15, 6.56, 8.88], [3.66, 1.53, 8.91], [3.5, 5.94, 9.0], [8.45, 8.69, 9.06], [6.58, 0.97, 9.1], [6.22, 3.91, 9.36], [1.18, 1.06, 9.52], [8.75, 6.11, 9.56], [3.91, 8.7, 9.11], [7.35, 7.49, 10.36], [7.42, 2.4, 10.07], [2.57, 2.32, 10.4], [2.43, 7.29, 10.29], [5.1, 0.45, 10.11], [9.69, 4.53, 10.46], [9.76, 9.53, 10.35], [5.03, 5.15, 10.3], [8.8, 1.18, 11.28], [3.89, 3.72, 11.24], [5.93, 8.7, 11.24], [1.1, 6.07, 11.21], [3.43, 1.04, 11.61], [1.53, 8.73, 11.52], [6.45, 6.02, 11.59], [8.31, 3.84, 11.66], [3.75, 6.43, 11.67], [6.11, 1.56, 11.67], [8.65, 8.36, 11.76], [1.2, 3.4, 11.57], [2.49, 4.91, 12.39], [7.33, 0.06, 12.41], [9.48, 2.44, 12.76], [0.35, 7.39, 12.76], [5.26, 7.39, 12.74], [4.62, 2.43, 12.76], [7.37, 4.92, 13.12], [2.47, 9.83, 13.09], [6.09, 3.4, 13.81], [3.75, 8.32, 13.81], [1.17, 1.52, 13.81], [8.67, 6.44, 13.81], [6.44, 8.78, 13.91], [8.32, 1.07, 13.91], [3.4, 3.85, 13.91], [1.52, 5.99, 13.91], [1.07, 8.67, 14.27], [5.99, 6.09, 14.27], [3.85, 1.17, 14.27], [8.78, 3.75, 14.27], [2.46, 2.46, 15.2], [2.46, 7.38, 15.2], [7.38, 7.38, 15.2], [7.38, 2.46, 15.2], [0.0, 5.27, 15.2], [4.92, 9.49, 15.2], [4.92, 4.57, 15.2], [0.0, 0.35, 15.2], [3.85, 6.09, 16.14], [8.78, 8.67, 16.14], [1.07, 3.75, 16.14], [5.99, 1.17, 16.14], [8.32, 5.99, 16.49], [6.44, 3.85, 16.49], [1.52, 1.07, 16.49], [3.4, 8.78, 16.49], [8.67, 1.52, 16.6], [1.17, 6.44, 16.6], [3.75, 3.4, 16.6], [6.09, 8.32, 16.6], [7.38, 0.0, 17.31], [2.46, 4.92, 17.31], [4.57, 7.38, 17.66], [5.27, 2.46, 17.66], [0.35, 2.46, 17.66], [9.49, 7.38, 17.66], [2.46, 0.0, 18.02], [7.38, 4.92, 18.02], [1.17, 8.32, 18.73], [8.67, 3.4, 18.73], [6.09, 6.44, 18.73], [3.75, 1.52, 18.73], [1.52, 3.85, 18.83], [3.4, 5.99, 18.83], [8.32, 8.78, 18.83], [6.44, 1.07, 18.83], [5.99, 3.75, 19.19], [1.07, 1.17, 19.19], [8.78, 6.09, 19.19], [3.85, 8.67, 19.19], [7.38, 7.38, 20.12], [7.38, 2.46, 20.12], [2.46, 2.46, 20.12], [2.46, 7.38, 20.12], [4.92, 0.35, 20.12], [0.0, 4.57, 20.12], [0.0, 9.49, 20.12], [4.92, 5.27, 20.12], [8.78, 1.17, 21.06], [3.85, 3.75, 21.06], [5.99, 8.67, 21.06], [1.07, 6.09, 21.06], [3.4, 1.07, 21.41], [1.52, 8.78, 21.41], [6.44, 5.99, 21.41], [8.32, 3.85, 21.41], [3.75, 6.44, 21.52], [6.09, 1.52, 21.52], [8.67, 8.32, 21.52], [1.17, 3.4, 21.52], [2.47, 4.92, 22.21], [7.37, 0.01, 22.21], [9.51, 2.44, 22.5], [0.38, 7.4, 22.61], [5.23, 7.4, 22.58], [4.57, 2.48, 22.52], [7.38, 4.97, 22.9], [2.48, 9.8, 22.89], [6.12, 3.47, 23.53], [3.76, 8.34, 23.67], [1.19, 1.48, 23.52], [8.65, 6.47, 23.94], [6.41, 8.79, 23.87], [8.3, 1.1, 23.66], [3.39, 3.83, 23.69], [1.48, 5.96, 23.77], [1.1, 8.62, 24.11], [5.98, 6.15, 24.1], [3.89, 1.19, 24.05], [8.85, 3.78, 24.04], [2.5, 2.38, 24.95], [2.64, 7.53, 25.29], [7.27, 7.48, 25.07], [7.39, 2.51, 24.89], [0.13, 5.16, 24.89], [4.83, 9.62, 25.09], [4.91, 4.6, 24.94], [0.0, 0.31, 24.9], [3.65, 5.85, 25.88], [8.59, 8.79, 25.81], [1.19, 3.86, 26.03], [6.09, 1.16, 26.15], [6.54, 3.94, 26.16], [1.43, 1.07, 26.09], [3.62, 8.81, 26.3], [8.67, 1.71, 26.21], [1.49, 6.62, 27.14], [3.97, 3.23, 26.26], [6.38, 8.11, 27.17], [7.66, 0.12, 27.1], [2.72, 4.64, 27.14], [5.6, 2.73, 27.33], [0.44, 2.23, 27.26], [2.28, 2.66, 28.1], [0.73, 3.34, 50.7], [4.99, 1.92, 50.4], [2.38, 2.79, 50.39], [5.65, 3.34, 49.19], [2.7, 4.33, 49.19], [4.17, 3.84, 48.03], [3.19, 0.88, 48.03], [0.73, 3.34, 46.89], [3.68, 2.36, 46.89], [5.16, 1.87, 45.74], [2.21, 2.85, 45.74], [5.65, 3.34, 44.59], [2.7, 4.33, 44.59], [4.17, 3.84, 43.44], [3.19, 0.88, 43.44], [4.67, 5.31, 42.3], [3.68, 2.36, 42.3], [5.16, 1.87, 41.15], [2.21, 2.85, 41.15], [1.71, 1.37, 40.0], [2.7, 4.33, 40.0], [4.17, 3.84, 38.85], [3.19, 0.88, 38.85], [0.73, 3.34, 37.7], [3.68, 2.36, 37.7], [5.16, 1.87, 36.55], [2.21, 2.85, 36.55], [5.65, 3.34, 35.4], [2.7, 4.33, 35.4], [4.18, 3.84, 34.24], [3.2, 0.89, 34.26], [0.73, 3.36, 33.09], [3.68, 2.36, 33.08], [5.14, 1.83, 31.94], [2.2, 2.88, 31.93], [1.72, 1.3, 30.93], [4.69, 0.3, 30.79], [4.18, 3.71, 29.63], [3.07, 0.49, 29.78], [3.16, 2.2, 28.94], [4.67, 5.31, 50.7], [8.93, 3.89, 50.4], [6.31, 4.76, 50.39], [9.59, 5.31, 49.19], [6.63, 6.3, 49.19], [8.11, 5.81, 48.03], [7.13, 2.85, 48.03], [4.67, 5.31, 46.89], [7.62, 4.33, 46.89], [9.09, 3.84, 45.74], [6.14, 4.82, 45.74], [9.59, 5.31, 44.59], [6.63, 6.3, 44.59], [8.11, 5.8, 43.44], [7.13, 2.85, 43.44], [8.6, 7.28, 42.3], [7.62, 4.33, 42.3], [9.09, 3.84, 41.15], [6.14, 4.82, 41.15], [5.65, 3.34, 40.0], [6.63, 6.3, 40.0], [8.11, 5.8, 38.85], [7.13, 2.85, 38.85], [4.67, 5.31, 37.7], [7.62, 4.33, 37.7], [9.09, 3.84, 36.55], [6.14, 4.82, 36.55], [9.59, 5.31, 35.4], [6.63, 6.3, 35.4], [8.11, 5.81, 34.25], [7.12, 2.85, 34.25], [4.66, 5.33, 33.1], [7.62, 4.34, 33.09], [9.11, 3.88, 31.93], [6.12, 4.81, 31.96], [5.63, 3.31, 30.83], [8.55, 2.42, 30.83], [8.51, 6.33, 29.48], [7.14, 3.11, 29.6], [7.38, 4.98, 29.66], [2.7, 9.24, 50.7], [6.96, 7.83, 50.4], [4.34, 8.7, 50.39], [7.62, 9.25, 49.19], [4.66, 0.39, 49.19], [6.14, 9.74, 48.03], [5.16, 6.79, 48.03], [2.7, 9.25, 46.89], [5.65, 8.26, 46.89], [7.13, 7.77, 45.74], [4.17, 8.76, 45.74], [7.62, 9.25, 44.59], [4.67, 0.39, 44.59], [6.14, 9.74, 43.44], [5.16, 6.79, 43.44], [6.63, 1.37, 42.3], [5.65, 8.26, 42.3], [7.13, 7.77, 41.15], [4.17, 8.76, 41.15], [3.68, 7.28, 40.0], [4.67, 0.39, 40.0], [6.14, 9.74, 38.85], [5.16, 6.79, 38.85], [2.7, 9.25, 37.7], [5.65, 8.26, 37.7], [7.13, 7.77, 36.55], [4.17, 8.76, 36.55], [7.62, 9.25, 35.4], [4.67, 0.39, 35.4], [6.14, 9.73, 34.26], [5.16, 6.78, 34.27], [2.74, 9.23, 33.14], [5.68, 8.22, 33.12], [7.12, 7.73, 31.93], [4.23, 8.7, 31.98], [3.74, 7.28, 30.75], [6.59, 6.26, 30.71], [6.17, 9.78, 29.53], [5.13, 6.67, 29.47], [5.9, 8.14, 28.42], [6.64, 1.37, 50.7], [1.06, 9.8, 50.4], [8.28, 0.83, 50.39], [1.71, 1.37, 49.19], [8.6, 2.36, 49.19], [0.24, 1.87, 48.03], [9.09, 8.75, 48.03], [6.63, 1.38, 46.89], [9.59, 0.39, 46.89], [1.22, 9.74, 45.74], [8.11, 0.88, 45.74], [1.71, 1.37, 44.59], [8.6, 2.36, 44.59], [0.24, 1.87, 43.44], [9.09, 8.76, 43.44], [0.73, 3.34, 42.3], [9.59, 0.39, 42.3], [1.22, 9.74, 41.15], [8.11, 0.88, 41.15], [7.62, 9.25, 40.0], [8.6, 2.36, 40.0], [0.24, 1.87, 38.85], [9.09, 8.76, 38.85], [6.63, 1.37, 37.7], [9.59, 0.39, 37.7], [1.22, 9.74, 36.55], [8.11, 0.88, 36.55], [1.71, 1.37, 35.4], [8.6, 2.36, 35.4], [0.23, 1.89, 34.26], [9.08, 8.76, 34.26], [6.6, 1.37, 33.12], [9.54, 0.41, 33.14], [1.22, 9.74, 32.1], [8.05, 0.91, 31.97], [7.55, 9.26, 30.83], [0.78, 8.31, 30.91], [0.17, 1.65, 29.86], [9.14, 8.87, 29.84], [9.4, 0.38, 28.66], [8.6, 7.28, 50.7], [3.02, 5.86, 50.4], [0.41, 6.73, 50.39], [3.68, 7.28, 49.19], [0.73, 8.27, 49.19], [2.21, 7.77, 48.03], [1.22, 4.82, 48.03], [8.6, 7.28, 46.89], [1.71, 6.3, 46.89], [3.19, 5.8, 45.74], [0.24, 6.79, 45.74], [3.68, 7.28, 44.59], [0.73, 8.26, 44.59], [2.21, 7.77, 43.44], [1.22, 4.82, 43.44], [2.7, 9.25, 42.3], [1.71, 6.3, 42.3], [3.19, 5.8, 41.15], [0.24, 6.79, 41.15], [9.59, 5.31, 40.0], [0.73, 8.26, 40.0], [2.21, 7.77, 38.85], [1.22, 4.82, 38.85], [8.6, 7.28, 37.7], [1.71, 6.3, 37.7], [3.19, 5.8, 36.55], [0.24, 6.79, 36.55], [3.68, 7.28, 35.4], [0.73, 8.26, 35.4], [2.22, 7.76, 34.27], [1.23, 4.82, 34.25], [8.61, 7.28, 33.1], [1.75, 6.29, 33.11], [3.21, 5.81, 31.91], [0.28, 6.81, 32.0], [9.65, 5.4, 30.79], [2.69, 4.35, 30.74], [2.28, 8.06, 29.69], [1.24, 4.97, 29.54], [1.6, 6.67, 28.45]], "relaxed_positions_A": [[8.39, 6.14, 6.9], [4.57, 7.18, 8.09], [9.37, 7.32, 8.06], [2.41, 0.12, 8.42], [7.64, 4.93, 8.28], [1.34, 8.16, 8.61], [8.88, 3.5, 8.97], [6.15, 6.56, 8.88], [3.66, 1.53, 8.91], [3.5, 5.94, 9.0], [8.45, 8.69, 9.06], [6.58, 0.97, 9.1], [6.22, 3.91, 9.36], [1.18, 1.06, 9.52], [8.75, 6.11, 9.56], [3.91, 8.7, 9.11], [7.35, 7.49, 10.36], [7.42, 2.4, 10.07], [2.57, 2.32, 10.4], [2.43, 7.29, 10.29], [5.1, 0.45, 10.11], [9.69, 4.53, 10.46], [9.76, 9.53, 10.35], [5.03, 5.15, 10.3], [8.8, 1.18, 11.28], [3.89, 3.72, 11.24], [5.93, 8.7, 11.24], [1.1, 6.07, 11.21], [3.43, 1.04, 11.61], [1.53, 8.73, 11.52], [6.45, 6.02, 11.59], [8.31, 3.84, 11.66], [3.75, 6.43, 11.67], [6.11, 1.56, 11.67], [8.65, 8.36, 11.76], [1.2, 3.4, 11.57], [2.49, 4.91, 12.39], [7.33, 0.06, 12.41], [9.48, 2.44, 12.76], [0.35, 7.39, 12.76], [5.26, 7.39, 12.74], [4.62, 2.43, 12.76], [7.37, 4.92, 13.12], [2.47, 9.83, 13.09], [6.09, 3.4, 13.81], [3.75, 8.32, 13.81], [1.17, 1.52, 13.81], [8.67, 6.44, 13.81], [6.44, 8.78, 13.91], [8.32, 1.07, 13.91], [3.4, 3.85, 13.91], [1.52, 5.99, 13.91], [1.07, 8.67, 14.27], [5.99, 6.09, 14.27], [3.85, 1.17, 14.27], [8.78, 3.75, 14.27], [2.46, 2.46, 15.2], [2.46, 7.38, 15.2], [7.38, 7.38, 15.2], [7.38, 2.46, 15.2], [0.0, 5.27, 15.2], [4.92, 9.49, 15.2], [4.92, 4.57, 15.2], [0.0, 0.35, 15.2], [3.85, 6.09, 16.14], [8.78, 8.67, 16.14], [1.07, 3.75, 16.14], [5.99, 1.17, 16.14], [8.32, 5.99, 16.49], [6.44, 3.85, 16.49], [1.52, 1.07, 16.49], [3.4, 8.78, 16.49], [8.67, 1.52, 16.6], [1.17, 6.44, 16.6], [3.75, 3.4, 16.6], [6.09, 8.32, 16.6], [7.38, 0.0, 17.31], [2.46, 4.92, 17.31], [4.57, 7.38, 17.66], [5.27, 2.46, 17.66], [0.35, 2.46, 17.66], [9.49, 7.38, 17.66], [2.46, 0.0, 18.02], [7.38, 4.92, 18.02], [1.17, 8.32, 18.73], [8.67, 3.4, 18.73], [6.09, 6.44, 18.73], [3.75, 1.52, 18.73], [1.52, 3.85, 18.83], [3.4, 5.99, 18.83], [8.32, 8.78, 18.83], [6.44, 1.07, 18.83], [5.99, 3.75, 19.19], [1.07, 1.17, 19.19], [8.78, 6.09, 19.19], [3.85, 8.67, 19.19], [7.38, 7.38, 20.12], [7.38, 2.46, 20.12], [2.46, 2.46, 20.12], [2.46, 7.38, 20.12], [4.92, 0.35, 20.12], [0.0, 4.57, 20.12], [0.0, 9.49, 20.12], [4.92, 5.27, 20.12], [8.78, 1.17, 21.06], [3.85, 3.75, 21.06], [5.99, 8.67, 21.06], [1.07, 6.09, 21.06], [3.4, 1.07, 21.41], [1.52, 8.78, 21.41], [6.44, 5.99, 21.41], [8.32, 3.85, 21.41], [3.75, 6.44, 21.52], [6.09, 1.52, 21.52], [8.67, 8.32, 21.52], [1.17, 3.4, 21.52], [2.46, 4.92, 22.23], [7.37, 0.01, 22.24], [9.5, 2.46, 22.55], [0.36, 7.41, 22.62], [5.25, 7.41, 22.6], [4.57, 2.48, 22.55], [7.39, 4.98, 22.94], [2.48, 9.81, 22.92], [6.11, 3.47, 23.52], [3.75, 8.33, 23.65], [1.19, 1.5, 23.56], [8.66, 6.5, 23.91], [6.42, 8.79, 23.85], [8.29, 1.12, 23.67], [3.38, 3.83, 23.7], [1.49, 5.97, 23.76], [1.07, 8.65, 24.09], [5.99, 6.15, 24.09], [3.9, 1.18, 24.07], [8.84, 3.82, 24.07], [2.51, 2.38, 25.0], [2.58, 7.51, 25.23], [7.29, 7.48, 25.1], [7.38, 2.54, 24.92], [0.14, 5.26, 24.97], [4.81, 9.58, 25.15], [4.9, 4.62, 24.96], [-0.01, 0.34, 24.94], [3.68, 5.91, 25.89], [8.54, 8.85, 25.8], [1.19, 3.82, 25.95], [6.04, 1.24, 26.14], [6.52, 3.98, 26.15], [1.4, 1.11, 26.17], [3.44, 8.87, 26.23], [8.65, 1.71, 26.24], [1.17, 6.4, 26.66], [3.94, 3.29, 26.29], [6.1, 8.17, 26.93], [7.56, 0.15, 27.07], [2.63, 4.74, 27.09], [5.6, 2.8, 27.35], [0.4, 2.34, 27.25], [2.22, 2.9, 28.13], [0.71, 3.22, 50.6], [4.97, 1.8, 50.3], [2.36, 2.68, 50.29], [5.63, 3.22, 49.09], [2.68, 4.21, 49.09], [4.16, 3.72, 47.93], [3.17, 0.76, 47.93], [0.71, 3.22, 46.79], [3.66, 2.24, 46.79], [5.14, 1.75, 45.64], [2.19, 2.73, 45.64], [5.63, 3.22, 44.49], [2.68, 4.21, 44.49], [4.16, 3.72, 43.35], [3.17, 0.76, 43.35], [4.65, 5.19, 42.2], [3.66, 2.24, 42.2], [5.14, 1.75, 41.05], [2.19, 2.73, 41.05], [1.69, 1.26, 39.9], [2.68, 4.21, 39.9], [4.16, 3.72, 38.75], [3.17, 0.76, 38.75], [0.71, 3.22, 37.6], [3.66, 2.24, 37.6], [5.14, 1.75, 36.45], [2.19, 2.73, 36.45], [5.63, 3.22, 35.3], [2.68, 4.21, 35.3], [4.16, 3.72, 34.16], [3.18, 0.77, 34.13], [0.74, 3.21, 33.04], [3.69, 2.26, 32.96], [5.18, 1.78, 31.79], [2.19, 2.74, 31.85], [1.71, 1.21, 30.75], [4.65, 0.29, 30.64], [4.27, 3.91, 29.61], [3.13, 0.63, 29.51], [3.18, 2.41, 28.87], [4.65, 5.19, 50.6], [8.91, 3.77, 50.3], [6.29, 4.64, 50.29], [9.57, 5.19, 49.09], [6.61, 6.18, 49.09], [8.09, 5.69, 47.93], [7.11, 2.73, 47.93], [4.65, 5.19, 46.79], [7.6, 4.21, 46.79], [9.08, 3.72, 45.64], [6.12, 4.7, 45.64], [9.57, 5.19, 44.49], [6.62, 6.18, 44.49], [8.09, 5.68, 43.35], [7.11, 2.73, 43.35], [8.58, 7.16, 42.2], [7.6, 4.21, 42.2], [9.08, 3.72, 41.05], [6.12, 4.7, 41.05], [5.63, 3.22, 39.9], [6.62, 6.18, 39.9], [8.09, 5.68, 38.75], [7.11, 2.73, 38.75], [4.65, 5.19, 37.6], [7.6, 4.21, 37.6], [9.08, 3.72, 36.45], [6.12, 4.7, 36.45], [9.57, 5.19, 35.3], [6.62, 6.18, 35.3], [8.09, 5.68, 34.18], [7.11, 2.73, 34.16], [4.66, 5.21, 33.04], [7.61, 4.22, 33.03], [9.12, 3.71, 31.91], [6.14, 4.75, 31.91], [5.73, 3.32, 30.7], [8.52, 2.33, 30.72], [8.65, 6.64, 28.38], [7.32, 3.32, 29.51], [8.06, 5.41, 29.85], [2.68, 9.12, 50.6], [6.94, 7.71, 50.3], [4.33, 8.58, 50.29], [7.6, 9.13, 49.09], [4.65, 0.28, 49.09], [6.12, 9.62, 47.93], [5.14, 6.67, 47.93], [2.68, 9.13, 46.79], [5.63, 8.15, 46.79], [7.11, 7.65, 45.64], [4.16, 8.64, 45.64], [7.6, 9.13, 44.49], [4.65, 0.27, 44.49], [6.12, 9.62, 43.35], [5.14, 6.67, 43.35], [6.62, 1.26, 42.2], [5.63, 8.15, 42.2], [7.11, 7.65, 41.05], [4.16, 8.64, 41.05], [3.66, 7.16, 39.9], [4.65, 0.27, 39.9], [6.12, 9.62, 38.75], [5.14, 6.67, 38.75], [2.68, 9.13, 37.6], [5.63, 8.15, 37.6], [7.11, 7.65, 36.45], [4.16, 8.64, 36.45], [7.6, 9.13, 35.3], [4.65, 0.27, 35.3], [6.11, 9.62, 34.14], [5.14, 6.68, 34.17], [2.69, 9.11, 33.0], [5.61, 8.14, 32.98], [7.09, 7.62, 31.86], [4.14, 8.64, 31.79], [3.68, 7.13, 30.6], [6.7, 6.13, 30.66], [6.14, 9.61, 29.47], [5.19, 6.59, 29.49], [5.78, 8.05, 28.21], [6.62, 1.25, 50.6], [1.04, 9.68, 50.3], [8.26, 0.71, 50.29], [1.69, 1.25, 49.09], [8.58, 2.24, 49.09], [0.22, 1.75, 47.93], [9.08, 8.64, 47.93], [6.62, 1.26, 46.79], [9.57, 0.27, 46.79], [1.2, 9.62, 45.64], [8.09, 0.76, 45.64], [1.69, 1.26, 44.49], [8.58, 2.24, 44.49], [0.22, 1.75, 43.35], [9.08, 8.64, 43.35], [0.71, 3.22, 42.2], [9.57, 0.27, 42.2], [1.2, 9.62, 41.05], [8.09, 0.76, 41.05], [7.6, 9.13, 39.9], [8.58, 2.24, 39.9], [0.22, 1.75, 38.75], [9.08, 8.64, 38.75], [6.62, 1.26, 37.6], [9.57, 0.27, 37.6], [1.2, 9.62, 36.45], [8.09, 0.76, 36.45], [1.69, 1.26, 35.3], [8.58, 2.24, 35.3], [0.22, 1.74, 34.16], [9.06, 8.65, 34.16], [6.6, 1.26, 33.0], [9.55, 0.28, 32.99], [1.2, 9.58, 31.88], [8.05, 0.79, 31.83], [7.56, 9.1, 30.7], [0.68, 8.05, 30.8], [0.17, 1.66, 29.71], [9.07, 8.46, 29.63], [9.15, 0.27, 28.81], [8.59, 7.16, 50.6], [3.01, 5.74, 50.3], [0.39, 6.61, 50.29], [3.66, 7.16, 49.09], [0.71, 8.15, 49.09], [2.19, 7.66, 47.93], [1.2, 4.7, 47.93], [8.58, 7.16, 46.79], [1.69, 6.18, 46.79], [3.17, 5.68, 45.64], [0.22, 6.67, 45.64], [3.66, 7.16, 44.49], [0.71, 8.15, 44.49], [2.19, 7.65, 43.35], [1.2, 4.7, 43.35], [2.68, 9.13, 42.2], [1.69, 6.18, 42.2], [3.17, 5.68, 41.05], [0.22, 6.67, 41.05], [9.57, 5.19, 39.9], [0.71, 8.15, 39.9], [2.19, 7.65, 38.75], [1.2, 4.7, 38.75], [8.58, 7.16, 37.6], [1.69, 6.18, 37.6], [3.17, 5.68, 36.45], [0.22, 6.67, 36.45], [3.66, 7.16, 35.3], [0.71, 8.15, 35.3], [2.19, 7.66, 34.17], [1.21, 4.7, 34.17], [8.55, 7.17, 33.05], [1.7, 6.18, 33.04], [3.2, 5.71, 31.89], [0.17, 6.63, 31.96], [9.49, 5.2, 30.79], [2.69, 4.27, 30.72], [1.94, 7.25, 29.58], [1.24, 5.1, 29.66], [0.76, 6.54, 27.96]], "largest_force_eV_per_A": 0.135}, "notes_on_the_results": {"warnings": ["Sc₂O₃'s bare levels, and so the dipole, are those of its partly filled plane, and may be far from a real surface's. So may the line-up, where the crystals hardly bond.", "Alone, the slab of BP carries a field, by which its bare levels were moved 0.16 eV.", "Alone, the slab of BP has states deep in its gap, as a face that isn't fully reconstructed does. Its bare levels, the dipole and the work may therefore be far from a real surface's, and so may the line-up where the crystals hardly bond.", "The joined cell has next to no gap in r²SCAN, so the offsets depend on how the states there are filled.", "The joined cell has rearranged, moving an atom of O in Sc₂O₃ by 1.3 Å and an atom of B in BP by 1.9 Å, and another search could end elsewhere.", "Alone, the slab of BP has rearranged, moving an atom of B by 2.0 Å, much as in the joined cell. Its bare levels are that slab's, and the work is measured against it."]}, "run_times": ["structure search with the learned potential PET-MAD and D3 (360 atoms): 2,489 s on 16 vCPUs (AMD EPYC).", "r²SCAN+rVV10 potentials and edges of a bulk crystal in our DFT code, 2 runs (2 to 40 atoms): 6 to 10 s each on 16 vCPUs (Intel Xeon).", "HSE06 band edges of a bulk crystal in our DFT code (40 atoms): 41 s on 60 vCPUs (AMD EPYC).", "HSE06 band edges of a bulk crystal in our DFT code (2 atoms): 7 s on 16 vCPUs (Intel Xeon).", "r²SCAN+rVV10 relaxation of a slab in our DFT code, 7 runs (160 to 360 atoms): 112 to 2,919 s each on 16 vCPUs (AMD EPYC).", "r²SCAN+rVV10 single point of a slab in our DFT code, 7 runs (160 to 360 atoms): 49 to 311 s each on 16 vCPUs (AMD EPYC, Intel Xeon)."]}